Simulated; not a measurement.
{"property": "energy of slip along a plane", "host": "MgO", "host_structure": "rock-salt", "slip": "slip by 1/2[1 -1 0] on (1 1 0)", "condition": "−3% of normal strain", "series": ["The slip by 1/2[1 -1 0] on (1 1 0) in rock-salt MgO, by normal strain"], "definition": "It's the generalised stacking-fault energy: the excess over the perfect crystal, for each unit of area, as the crystal above a plane slips on that below. Its highest value is the unstable fault energy, and isn't a dislocation's Peierls barrier. On the straight path the atoms and the cell relax only along the normal. Its second half mirrors its first. No atom relaxes along the vector, and the plane keeps its smallest cell, so a lower route may exist. The strain lies along the normal, with the plane's lattice held. Every functional's energy is at r²SCAN's constant normal stress, and counts the work done against that, which is most of the strain's effect, so their agreement on it says little.", "method": "r²SCAN, with plane waves and PAW, in a leaning periodic cell of 30 atoms with no vacuum, and one slip plane in its 22 Å. The learned potential PET-MAD mapped 121 shifts, up to 1.0 Å to either side of the straight path, in the unstrained neutral crystal. It found no route over 4% lower, and r²SCAN's top fell by under 2% when it was shaken and freed sideways. The plane waves faded out smoothly about a cutoff of 540 eV, with Gaussian smearing of 0.05 eV, and energies are taken to zero width. It was relaxed on 9×7×1 (generalised) k-points, and its energy is on 15×11×1 (generalised). The DFT code's search for lower electronic states ran on each final structure, and included magnetic ones. HSE06, PBEsol and LDA repeated the highest points as single points on r²SCAN's structures, at 510, 510 and 510 eV. The structures were scaled by 1.003 for PBEsol and 0.990 for LDA, which brings the pure host to that functional's own volume. HSE06 took the coarser mesh, and its energies add r²SCAN's change from that to the finer one. There is no spin–orbit coupling, and no vibration or temperature. Neighbours are listed out to 2.56 Å, or to 1.22 times the nearest one's distance if that is more.", "known_errors": "The energy of slip hasn't been checked against measurements. Cells half as long again moved six curves' tops by 0.3% on average. A search on a wider grid, with about four times the points, found no lower unbroken path for any of 20 curves drawn at random. The effect of strain or of carriers hasn't been checked against measurements.", "geometry_r2SCAN": {"vector_in_the_printed_cells_ang": [2.973, 0.0, 0.0], "its_length_ang": 2.973, "gap_between_the_atomic_planes_ang": 1.442}, "straight_path": {"highest_energy_mJ_per_m2": {"r2SCAN": 1486, "HSE06": 1438, "PBEsol": 1437, "LDA": 1559}, "agreement": "The methods agree on the sign. They span 122, or 8% of their mean size.", "its_share_of_the_vector": 0.5, "steepest_slope_r2SCAN_GPa": 18.34, "curve_r2SCAN": {"share_of_the_vector": [0.1, 0.2, 0.3, 0.4, 0.5], "energy_mJ_per_m2": [336, 858, 1224, 1423, 1486], "restoring_stress_GPa": [18.1, 15.35, 9.31, 4.29, 0.0], "expansion_along_the_normal_ang": [0.06, 0.16, 0.25, 0.3, 0.32], "gap_on_the_mesh_eV": [6.04, 5.87, 5.66, 5.39, 5.3], "shortest_distance_across_the_plane_ang": ["Mg–O 1.95", "Mg–O 1.92", "Mg–O 1.92", "Mg–O 1.92", "Mg–O 1.92"]}, "at_the_highest_point_r2SCAN": {"on_the_coarser_mesh_mJ_per_m2": 1486, "nearest_inequivalent_atoms": [{"element": "Mg", "height_ang": -3.77, "neighbours_ang": "2 O at 2.061, 2 O at 2.092, 2 O at 2.102", "bader_charge_e": 1.74}, {"element": "O", "height_ang": -3.77, "neighbours_ang": "2 Mg at 2.063, 2 Mg at 2.097, 2 Mg at 2.102", "bader_charge_e": -1.74}, {"element": "O", "height_ang": -2.3, "neighbours_ang": "2 Mg at 2.005, 2 Mg at 2.092, 2 Mg at 2.102", "bader_charge_e": -1.74}, {"element": "Mg", "height_ang": -2.29, "neighbours_ang": "2 O at 1.996, 2 O at 2.097, 2 O at 2.102", "bader_charge_e": 1.74}, {"element": "Mg", "height_ang": -0.96, "neighbours_ang": "1 O at 1.915, 2 O at 2.005, 2 O at 2.102", "bader_charge_e": 1.73}, {"element": "O", "height_ang": -0.96, "neighbours_ang": "1 Mg at 1.915, 2 Mg at 1.996, 2 Mg at 2.102", "bader_charge_e": -1.73}], "cell_ang": [[2.973, 0.0, 0.0], [0.0, 4.204, 0.0], [0.0, -2.102, 21.944]], "atoms_ang": ["Mg 1.486 2.102 0.798", "O 1.486 0.000 0.798", "Mg 0.000 0.000 2.241", "O 0.000 2.102 2.241", "Mg 1.486 2.102 3.680", "O 1.486 0.000 3.681", "Mg 0.000 0.000 5.128", "O 0.000 2.102 5.127", "Mg 1.486 2.102 6.554", "O 1.486 0.000 6.558", "Mg 0.000 0.000 8.038", "O 0.000 2.102 8.026", "Mg 1.486 2.102 9.372", "O 1.486 0.000 9.370", "Mg 1.486 0.000 11.285", "O 1.486 2.102 11.287", "Mg 0.000 2.102 12.619", "O 0.000 0.000 12.631", "Mg 1.486 0.000 14.103", "O 1.486 2.102 14.099", "Mg 0.000 2.102 15.529", "O 0.000 0.000 15.530", "Mg 1.486 0.000 16.976", "O 1.486 2.102 16.976", "Mg 0.000 2.102 18.416", "O 0.000 0.000 18.416", "Mg 1.486 0.000 19.859", "O 1.486 2.102 19.859", "Mg 0.000 2.102 21.300", "O 0.000 0.000 21.300"]}}, "perfect_crystal_r2SCAN": {"space_group": "Fm-3m (225)", "unstrained_cell_to_which_the_indices_refer": {"a_ang": 4.204, "b_ang": 4.204, "c_ang": 4.204, "alpha": 90.0, "beta": 90.0, "gamma": 90.0}, "bulk_modulus_at_fixed_shape_and_sites_GPa": 167, "unstrained_gap_eV": 5.69, "stress_xx_yy_zz_GPa_tension_positive": [-1.7, -2.8, -11.9], "atoms": [{"element": "Mg", "neighbours_ang": "4 O at 2.071, 2 O at 2.102", "bader_charge_e": 1.74}, {"element": "O", "neighbours_ang": "4 Mg at 2.071, 2 Mg at 2.102", "bader_charge_e": -1.74}]}, "run_times": ["r²SCAN relaxation of the perfect crystal, in the DFT code (2 atoms): 7 s on 8 vCPUs (AMD EPYC).", "a search of paths of slip on the learned potential PET-MAD (18 atoms): 28 s on 16 vCPUs (Intel Xeon).", "r²SCAN single points of the perfect crystal, in the DFT code (30 atoms): 57 s on 8 vCPUs (AMD EPYC).", "r²SCAN relaxations and single points along a slip, in the DFT code, 6 runs (30 atoms): 86 to 279 s each on 16 vCPUs (AMD EPYC, Intel Xeon).", "HSE06 single points on r²SCAN's structures, in the DFT code (30 atoms): 464 s on 16 vCPUs (Intel Xeon 6975P-C).", "PBEsol search for the perfect crystal's volume, in the DFT code (2 atoms): 7 s on 8 vCPUs (AMD EPYC 9755).", "PBEsol single points on r²SCAN's structures, in the DFT code (30 atoms): 84 s on 16 vCPUs (AMD EPYC 9755).", "LDA search for the perfect crystal's volume, in the DFT code (2 atoms): 5 s on 8 vCPUs (AMD EPYC 9755).", "LDA single points on r²SCAN's structures, in the DFT code (30 atoms): 78 s on 16 vCPUs (AMD EPYC 9755)."]}